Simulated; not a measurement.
{"series": "Adsorption of fluorinating gases on Si(111), with one H on each top Si atom", "what_changes": "the gas", "about": "These values are gathered from the members' own records, and the series may have further members that aren't given here. A pair of members is compared in the methods that have both. The methods disagree on it if two put it in opposite orders, each by more than any stated margin, and it's otherwise too close to tell if one is within that margin. Signs are counted likewise. A percentage is null where the mean size is within the margin. Agreement between methods doesn't show that they're right.", "quantities": [{"quantity": "adsorption energy, in eV", "methods_and_checks": ["Plane-wave PAW DFT, with one adsorbate in a periodic slab's cell. A learned potential proposed the poses, r²SCAN+rVV10 relaxed the best, and the other functionals took its lowest structure, which they relaxed again on metals and left as it was elsewhere, so another form may be lower in them. Each value is for the lowest structure found in which the adsorbate stays whole, counted from the clean slab and the free adsorbate, and is negative for binding. A member that reacted in every start, or in effect in its lowest structure, is missing. Reactions weren't searched for and no barrier was calculated, so a member with no remark on a lower product may be only metastable too. Members can also differ in their cell, as each one's coverage shows, and unlike surfaces in their slab's thickness and in how fully they're ended."], "members": [{"member": "HF", "note": "0.9 per nm²; no bond to the surface; its class is unchecked against measurements", "r²SCAN+rVV10": -0.14, "rev-vdW-DF2": -0.13, "RPBE-D3": -0.11, "HSE06-D3": -0.13, "ωB97M-V": -0.11}, {"member": "NF3", "note": "0.9 per nm²; no bond to the surface; the search also met a lower product of a reaction, at -2.42 eV in r²SCAN+rVV10; its class is unchecked against measurements", "r²SCAN+rVV10": -0.14, "rev-vdW-DF2": -0.12, "RPBE-D3": -0.07, "HSE06-D3": -0.1, "ωB97M-V": -0.15}, {"member": "SF4", "note": "0.9 per nm²; no bond to the surface; its class is unchecked against measurements", "r²SCAN+rVV10": -0.2, "rev-vdW-DF2": -0.18, "RPBE-D3": -0.17, "HSE06-D3": -0.22, "ωB97M-V": -0.21}, {"member": "SF6", "note": "0.9 per nm²; no bond to the surface; its class is unchecked against measurements", "r²SCAN+rVV10": -0.17, "rev-vdW-DF2": -0.15, "RPBE-D3": -0.15, "HSE06-D3": -0.18, "ωB97M-V": -0.18}, {"member": "ClF3", "note": "0.9 per nm²; Cl partly bonded to the surface's H at 1.96 Å; the search also met a lower product of a reaction, at -6.10 eV in r²SCAN+rVV10; its class is unchecked against measurements", "r²SCAN+rVV10": -0.34, "rev-vdW-DF2": -0.39, "RPBE-D3": -0.31, "HSE06-D3": -0.19, "ωB97M-V": -0.03}, {"member": "XeF2", "note": "0.9 per nm²; no bond to the surface; the search also met a lower product of a reaction, at -5.58 eV in r²SCAN+rVV10; its class is unchecked against measurements", "r²SCAN+rVV10": -0.21, "rev-vdW-DF2": -0.19, "RPBE-D3": -0.18, "HSE06-D3": -0.25, "ωB97M-V": -0.23}], "agreement": {"margin": 0.05, "all methods": {"on_each_member's_sign": {"agree": 5, "disagree": 0, "too_close_to_tell": 1}, "on_each_pair's_order": {"agree": 3, "disagree": 5, "too_close_to_tell": 7}}, "rev-vdW-DF2 against r²SCAN+rVV10": {"on_each_member's_sign": {"agree": 6, "disagree": 0}, "on_each_pair's_order": {"agree": 8, "disagree": 0, "too_close_to_tell": 7}, "mean_difference": 0.00667, "mean_absolute_difference_as_percent_of_the_mean_size": 11.7, "mean_absolute_difference_in_changes_between_members_as_percent_of_their_mean_size": 30.6}, "RPBE-D3 against r²SCAN+rVV10": {"on_each_member's_sign": {"agree": 6, "disagree": 0}, "on_each_pair's_order": {"agree": 9, "disagree": 0, "too_close_to_tell": 6}, "mean_difference": 0.035, "mean_absolute_difference_as_percent_of_the_mean_size": 17.5, "mean_absolute_difference_in_changes_between_members_as_percent_of_their_mean_size": 20.2}, "HSE06-D3 against r²SCAN+rVV10": {"on_each_member's_sign": {"agree": 6, "disagree": 0}, "on_each_pair's_order": {"agree": 6, "disagree": 1, "too_close_to_tell": 8}, "mean_difference": 0.0217, "mean_absolute_difference_as_percent_of_the_mean_size": 22.5, "mean_absolute_difference_in_changes_between_members_as_percent_of_their_mean_size": 92.7}, "ωB97M-V against r²SCAN+rVV10": {"on_each_member's_sign": {"agree": 5, "disagree": 0, "too_close_to_tell": 1}, "on_each_pair's_order": {"agree": 4, "disagree": 5, "too_close_to_tell": 6}, "mean_difference": 0.0483, "mean_absolute_difference_as_percent_of_the_mean_size": 32.5, "mean_absolute_difference_in_changes_between_members_as_percent_of_their_mean_size": 142.7}}}]}